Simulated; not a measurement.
{"material": "F-43m ScAuSn(100) on R-3m NaRhO₂(10-14)", "family": "junctions of semiconductors and insulators", "design": {"substrate": "NaRhO2", "film": "ScAuSn", "fit": 1}, "method": "One abrupt interface between two stoichiometric slabs in vacuum, at 0 K, with the film strained to the substrate. Indices are on the axes of each space group's standard setting. Each crystal was relaxed beforehand in r²SCAN+rVV10 in VASP. The learned potential PET-MAD ranked its faces and endings, and with D3 chose the arrangement, and but for magnetic metals and some other magnets set the film's thinning and inner displacements and each slab's far face, which DFT holds as they are. r²SCAN+rVV10 in our DFT code (PAW, 480 eV, dipole correction) relaxed up to 6 Å on each side of the interface, and the same atoms of each slab alone, for up to three pairs of endings. The values are those of the pair with the highest work of separation less the cost of its two cuts, which is the potential's less what the bare slabs gain in DFT. Band edges are those of the unstrained bulk crystals in HSE06, plus any spin–orbit shift from r²SCAN in VASP, lined up by the atoms' potentials in each slab's middle, and followed to the interface along any field there.", "check_against_measurements": {"summary": "The valence offsets were compared with published measurements on 103 pairs, whatever face was measured, and the conduction offsets on 40, many of them derived from measured gaps. They were 0.91 and 0.93 eV off (root mean square). Half of the valence offsets were within 0.38 eV, but 19 missed by over 1 eV, and the worst by 3.9 eV. Sorted afterwards, those with a face that is said to be made neutral by a partly filled plane, or with a warning of a field, did no better than predicting no change, and those with a gap of over 6 eV were about 1.2 eV off. The work and the dipole are unchecked. About a fifth of the library was added after this comparison: most of its magnets, ordered alloys and semimetals, every crystal of over 24 atoms, and those with Pr, Nd or a noble gas.", "properties": {"valence offset": {"bar": "missed, with a mean error in a change of 0.92 eV, against a bar of 0.35 and 1.76 for predicting no change", "least_change_taken_as_resolved": "0.95 eV"}, "conduction offset": {"bar": "missed, with a mean error in a change of 0.70 eV, against a bar of 0.35 and 1.42 for predicting no change", "least_change_taken_as_resolved": "0.95 eV"}}}, "known_limit": "Our DFT code often warns that a k-mesh, which is shifted off Γ, lacks the crystal's symmetry. For 107 bulk crystals with that warning, the HSE06 gaps were within 0.1 eV of VASP's. Its effect on the slabs is untested.", "warnings": ["Nothing tests how far the two crystals would react in time, or whether this interface could be grown. Other faces, endings or oxygen contents can give very different values."], "caution": "Some of these results are doubtful; see the notes after them.", "substrate": {"formula": "NaRhO2", "space_group": "R-3m", "lattice_lengths_A": [3.111, 3.111, 15.156], "face": "(10-14)", "cells_in_the_ending": 1, "outer_planes_before_relaxing": "NaRhO₂, NaRhO₂ at 2.3 Å", "on_the_relaxed_bare_face": "each element's outermost atom lies at a depth of 0.0 Å for Na, 0.0 Å for O and 0.2 Å for Rh", "hse06_gap_eV": 3.25, "r2scan_rvv10_gap_without_spin_orbit_coupling_eV": 1.73, "spin_orbit_coupling_included": true, "bare_ionisation_energy_eV": 5.02, "bare_electron_affinity_eV": 1.77}, "film": {"formula": "ScAuSn", "space_group": "F-43m", "lattice_lengths_A": [6.45, 6.45, 6.45], "face": "(100)", "cells_in_the_ending": 2, "outer_planes_before_relaxing": "Au, Sc₂Sn₂ at 1.6 Å", "on_the_relaxed_bare_face": "each element's outermost atom lies at a depth of 0.0 Å for Au, 1.3 Å for Sn and 1.4 Å for Sc", "note": "The lattice lengths are the unstrained crystal's, and the bare levels the strained film's.", "hse06_gap_eV": 0.16, "r2scan_rvv10_gap_without_spin_orbit_coupling_eV": 0.22, "spin_orbit_coupling_included": true, "bare_ionisation_energy_eV": 3.79, "bare_electron_affinity_eV": 3.64}, "fit": "2 cells of ScAuSn(100) on 2 of NaRhO₂(10-14), with [001] along [20-2-1], in 38.6 Å² and 114 atoms; the film is strained by −3.5% and −3.9% in the plane and +4.3% along its normal", "values": {"valence_offset_eV": 1.6, "conduction_offset_eV": -1.49, "work_of_separation_J_per_m2": 1.47, "shortest_distance_across_A": 2.05, "interface_dipole_eV": 0.37, "alignment": "straddling (type I), with the lower conduction edge in ScAuSn and the higher valence edge in ScAuSn"}, "standard_errors": {}, "definitions": {"valence_offset_eV": "The film's valence edge less the substrate's.", "conduction_offset_eV": "The film's conduction edge less the substrate's.", "work_of_separation_J_per_m2": "The energy to part the interface into two relaxed slabs, with the film still strained.", "shortest_distance_across_A": "The shortest distance between an atom of the substrate and one of the film.", "interface_dipole_eV": "How far joining raises the film's levels against the substrate's, from where a common vacuum level puts them."}, "search": ["the learned potential PET-MAD, with D3's dispersion, relaxed 32 placings, and has a work of separation of 1.66 J/m² for this one", "NaRhO₂ ends, before relaxing and in one cell of its face, in NaRhO₂, NaRhO₂ at 2.3 Å", "ScAuSn(100) is made neutral by a partly filled outer plane, and ends, before relaxing and in 2 cells of its face, in Au, Sc₂Sn₂ at 1.6 Å"], "other_endings": [], "bonding": "shortest distance across 2.05 Å (Sc–O, the film's atom first); contacts within 1.17 times their covalent radii and 0.7 Å of both atoms' shortest: Sc–O 5.2 per nm² at 2.05–2.22 Å, Sc–Rh 5.2 per nm² at 2.37–2.54 Å, Au–Rh 5.2 per nm² at 2.74 Å", "structure": {"cell_A": [[0.0, 6.199, 0.0], [-6.222, 0.0, 0.0], [0.0, 0.0, 57.6]], "symbols": "O Na Rh O O Na Rh O O Na Rh O O Na Rh O O Na Rh O O Na Rh O O Na Rh O O Na Rh O O Na Rh O O Na Rh O O Na Rh O O Na Rh O O Na Rh O O Na Rh O O Na Rh O O Na Rh O O Na Rh O O Na Rh O Au Sc Sn Sc Sn Au Au Sc Sn Sc Sn Au Au Sc Sn Sc Sn Au Au Sc Sn Sc Sn Au Au Sc Sn Sc Sn Au Au Sc Sn Sc Sn Au Au Sc Sn Sc Sn Au", "substrate_atoms": 72, "positions_from_the_learned_potential_A": [[-1.56, 1.68, 7.29], [-3.11, 6.12, 7.26], [-3.12, 2.98, 7.42], [-1.56, 4.36, 7.51], [-3.11, 3.2, 9.41], [-1.56, 1.43, 9.56], [-1.56, 4.56, 9.57], [-3.11, 5.9, 9.69], [-1.56, 4.76, 11.64], [-3.11, 3.03, 11.76], [-3.11, 6.12, 11.75], [-1.56, 1.29, 11.88], [-3.11, 0.13, 13.8], [-1.56, 4.59, 13.94], [-1.56, 1.49, 13.94], [-3.11, 2.85, 14.07], [-1.56, 1.7, 16.0], [-3.11, 6.15, 16.13], [-3.11, 3.05, 16.13], [-1.56, 4.41, 16.27], [-0.0, 3.26, 18.19], [-1.56, 1.52, 18.33], [-1.56, 4.62, 18.33], [-3.11, 5.97, 18.46], [-1.55, 4.81, 20.37], [-3.11, 3.06, 20.5], [-3.11, 6.15, 20.53], [-1.56, 1.31, 20.61], [-6.22, 0.14, 22.61], [-1.55, 4.61, 22.63], [-1.55, 1.51, 22.66], [-3.14, 2.84, 22.76], [-1.52, 1.7, 24.66], [-3.07, 6.17, 25.07], [-3.0, 3.07, 24.94], [-1.54, 4.44, 24.83], [-4.67, 1.68, 7.29], [-0.0, 6.12, 7.26], [-0.01, 2.98, 7.42], [-4.67, 4.36, 7.51], [-0.0, 3.2, 9.41], [-4.67, 1.43, 9.56], [-4.67, 4.56, 9.57], [-0.0, 5.9, 9.69], [-4.67, 4.76, 11.64], [-0.0, 3.03, 11.76], [-0.0, 6.12, 11.75], [-4.67, 1.29, 11.88], [-6.22, 0.13, 13.8], [-4.67, 4.59, 13.94], [-4.67, 1.49, 13.94], [-6.22, 2.85, 14.07], [-4.67, 1.7, 16.0], [-6.22, 6.15, 16.13], [-6.22, 3.05, 16.13], [-4.67, 4.41, 16.27], [-3.11, 3.26, 18.19], [-4.67, 1.52, 18.33], [-4.67, 4.62, 18.33], [-6.22, 5.97, 18.46], [-4.66, 4.79, 20.39], [-6.22, 3.06, 20.47], [-6.22, 6.15, 20.53], [-4.66, 1.31, 20.71], [-3.1, 0.13, 22.62], [-4.66, 4.6, 22.77], [-4.66, 1.49, 22.73], [-6.19, 2.85, 22.68], [-4.66, 1.71, 24.98], [-6.22, 6.14, 25.1], [-0.06, 3.08, 24.91], [-4.63, 4.36, 25.28], [-1.3, 0.26, 50.34], [-2.89, 4.87, 48.81], [-2.96, 1.92, 49.0], [-5.92, 1.85, 48.81], [-5.85, 4.8, 49.0], [-4.41, 0.26, 47.19], [-1.3, 3.36, 47.19], [-5.96, 4.9, 45.53], [-5.96, 1.81, 45.51], [-2.85, 1.81, 45.53], [-2.85, 4.9, 45.51], [-1.29, 0.25, 43.86], [-4.4, 3.35, 43.86], [-2.85, 4.9, 42.17], [-2.85, 1.8, 42.17], [-5.96, 1.8, 42.17], [-5.96, 4.9, 42.17], [-4.4, 0.25, 40.49], [-1.29, 3.35, 40.49], [-5.96, 4.9, 38.81], [-5.96, 1.8, 38.81], [-2.85, 1.8, 38.81], [-2.85, 4.9, 38.81], [-1.29, 0.25, 37.13], [-4.4, 3.35, 37.13], [-2.85, 4.9, 35.44], [-2.85, 1.8, 35.45], [-5.96, 1.8, 35.44], [-5.96, 4.9, 35.45], [-4.4, 0.25, 33.76], [-1.29, 3.35, 33.76], [-5.95, 4.89, 32.07], [-5.95, 1.81, 32.07], [-2.85, 1.81, 32.08], [-2.86, 4.9, 32.11], [-1.25, 0.26, 30.43], [-4.43, 3.33, 30.37], [-2.88, 4.95, 28.88], [-2.87, 1.7, 28.77], [-4.72, 2.95, 26.76], [-5.91, 5.07, 28.68], [-1.45, 3.4, 27.2]], "relaxed_positions_A": [[-1.56, 1.68, 7.29], [-3.11, 6.12, 7.26], [-3.12, 2.98, 7.42], [-1.56, 4.36, 7.51], [-3.11, 3.2, 9.41], [-1.56, 1.43, 9.56], [-1.56, 4.56, 9.57], [-3.11, 5.9, 9.69], [-1.56, 4.76, 11.64], [-3.11, 3.03, 11.76], [-3.11, 6.12, 11.75], [-1.56, 1.29, 11.88], [-3.11, 0.13, 13.8], [-1.56, 4.59, 13.94], [-1.56, 1.49, 13.94], [-3.11, 2.85, 14.07], [-1.56, 1.7, 16.0], [-3.11, 6.15, 16.13], [-3.11, 3.05, 16.13], [-1.56, 4.41, 16.27], [0.0, 3.26, 18.19], [-1.56, 1.52, 18.33], [-1.56, 4.62, 18.33], [-3.11, 5.97, 18.46], [-1.56, 4.81, 20.37], [-3.11, 3.06, 20.53], [-3.11, 6.15, 20.54], [-1.56, 1.3, 20.64], [-6.23, 0.15, 22.59], [-1.54, 4.59, 22.66], [-1.55, 1.51, 22.69], [-3.14, 2.83, 22.85], [-1.51, 1.68, 24.7], [-3.07, 6.14, 25.07], [-2.99, 3.04, 24.97], [-1.53, 4.4, 24.88], [-4.67, 1.68, 7.29], [-0.0, 6.12, 7.26], [-0.01, 2.98, 7.42], [-4.67, 4.36, 7.51], [-0.0, 3.2, 9.41], [-4.67, 1.43, 9.56], [-4.67, 4.56, 9.57], [-0.0, 5.9, 9.69], [-4.67, 4.76, 11.64], [-0.0, 3.03, 11.76], [-0.0, 6.12, 11.75], [-4.67, 1.29, 11.88], [-6.22, 0.13, 13.8], [-4.67, 4.59, 13.94], [-4.67, 1.49, 13.94], [-6.22, 2.85, 14.07], [-4.67, 1.7, 16.0], [-6.22, 6.15, 16.13], [-6.22, 3.05, 16.13], [-4.67, 4.41, 16.27], [-3.11, 3.26, 18.19], [-4.67, 1.52, 18.33], [-4.67, 4.62, 18.33], [-6.22, 5.97, 18.46], [-4.66, 4.8, 20.39], [-6.22, 3.06, 20.48], [-6.22, 6.16, 20.53], [-4.66, 1.3, 20.72], [-3.1, 0.13, 22.61], [-4.68, 4.59, 22.8], [-4.67, 1.49, 22.75], [-6.2, 2.83, 22.71], [-4.65, 1.68, 24.99], [-6.21, 6.12, 25.17], [-0.04, 3.05, 24.97], [-4.61, 4.35, 25.31], [-1.29, 0.35, 50.42], [-2.89, 4.96, 48.89], [-2.96, 2.01, 49.07], [-5.91, 1.94, 48.88], [-5.85, 4.89, 49.08], [-4.4, 0.35, 47.27], [-1.29, 3.45, 47.27], [-5.95, 4.99, 45.61], [-5.95, 1.9, 45.59], [-2.84, 1.9, 45.61], [-2.85, 4.99, 45.59], [-1.29, 0.35, 43.93], [-4.4, 3.45, 43.93], [-2.84, 4.99, 42.25], [-2.84, 1.9, 42.25], [-5.96, 1.9, 42.25], [-5.96, 4.99, 42.25], [-4.4, 0.35, 40.57], [-1.29, 3.45, 40.57], [-5.96, 4.99, 38.89], [-5.96, 1.9, 38.89], [-2.84, 1.9, 38.89], [-2.84, 4.99, 38.89], [-1.29, 0.35, 37.21], [-4.4, 3.45, 37.21], [-2.84, 4.99, 35.52], [-2.84, 1.9, 35.52], [-5.96, 1.9, 35.52], [-5.96, 4.99, 35.52], [-4.4, 0.35, 33.84], [-1.29, 3.45, 33.84], [-5.95, 4.98, 32.14], [-5.95, 1.9, 32.13], [-2.84, 1.91, 32.15], [-2.85, 5.0, 32.18], [-1.27, 0.33, 30.51], [-4.4, 3.44, 30.45], [-2.93, 5.08, 28.89], [-2.85, 1.84, 28.85], [-4.76, 2.95, 26.8], [-5.96, 5.09, 28.76], [-1.52, 3.5, 27.22]], "largest_force_eV_per_A": 0.047}, "notes_on_the_results": {"warnings": ["The slab of ScAuSn carries a field, by which its levels are put 0.25 eV higher at the interface than in its middle. The values are less sure for that.", "In the slab of ScAuSn, the elements' potentials have shifted from the bulk's by amounts that differ by 0.27 eV, and their mean places its edges.", "Alone, the slab of ScAuSn has states deep in its gap, as a face that isn't fully reconstructed does. Its bare levels, the dipole and the work may therefore be far from a real surface's, and so may the line-up where the crystals hardly bond.", "The joined cell has next to no gap in r²SCAN, so the offsets depend on how the states there are filled.", "The joined cell has rearranged, moving an atom of Sc in ScAuSn by 2.6 Å, and another search could end elsewhere."]}, "run_times": ["structure search with the learned potential PET-MAD and D3 (114 atoms): 174 s on 16 vCPUs (AMD EPYC).", "r²SCAN+rVV10 potentials and edges of a bulk crystal in our DFT code, 2 runs (3 to 4 atoms): 4 s each on 16 vCPUs (AMD EPYC).", "HSE06 band edges of a bulk crystal in our DFT code, 2 runs (3 to 4 atoms): 7 to 10 s each on 16 vCPUs (AMD EPYC).", "r²SCAN+rVV10 relaxation of a slab in our DFT code, 3 runs (42 to 114 atoms): 83 to 1,344 s each on 16 vCPUs (AMD EPYC, Intel Xeon).", "r²SCAN+rVV10 single point of a slab in our DFT code, 3 runs (42 to 114 atoms): 66 to 325 s each on 16 vCPUs (AMD EPYC, Intel Xeon)."]}